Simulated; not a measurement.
{"formula": "La3Ag2Sn4", "space_group": "C2/m", "property": "orbital make-up of the electronic states", "method": {"name": "r²SCAN, with Löwdin's projections of the states", "program": "our DFT code", "known_error": "In our tests on 61 crystals, our DFT code and VASP agreed within 0.05 eV on a centre and 1 point on a share nine times in ten, but another choice of orbitals often changes a share by 10 to 60% of itself, and typically moves a centre by 0.1 eV, or by 0.3 for an early metal's d and 0.7 for a metal's p."}, "notes": ["Our DFT code projects the states on free atoms' orbitals, made orthogonal by Löwdin's method, and our own script averages over energy, so counts and shares are approximate.", "A shell's centre is the mean energy of the middle 80% of its filled states, over all its element's atoms, and its marks are the means around their 10% and 90% points. Its count includes its share of the bonds, so a formally empty shell has one too.", "Energies are from the Fermi level, and states are counted down to −12 eV, or −17 for La 5d, Sn 5s and Sn 5p. A shell may have gaps between its marks, so its centre is a mean and needn't be a level. Weight in a distant band can pull a mark far out, and the centre too.", "Densities of states are of both spins, and are converged to about 5%, except beside narrow peaks and in dips. Those at the Fermi level are averaged over about 0.1 eV, so beside a steep edge they take in its tail.", "The rest of the states lies in shells that aren't named, such as most elements' outer s, or in no orbital, as between the atoms. Most metals' empty p shells aren't projected on, so their neighbours' counts and shares take in part of that weight.", "The d shell of La is wide enough to take in part of the neighbours' states, so its weight in the filled states and at the Fermi level can be too high.", "The f shell of La is empty in the free atom, so its count is mixed in from other states, and its weight in the filled states and at the Fermi level depends much on the projection.", "These states are calculated without spin–orbit coupling, which would split Sn 5p."], "values": {"filled_shells": {"La 5d": {"electrons_per_atom": 2.1, "centre_eV": -2.04, "lower_mark_eV": -6.6, "upper_mark_eV": -0.3}, "La 4f": {"electrons_per_atom": 0.1, "centre_eV": -1.53, "lower_mark_eV": -5.0, "upper_mark_eV": -0.3}, "Ag 4d": {"electrons_per_atom": 9.8, "centre_eV": -5.28, "lower_mark_eV": -5.9, "upper_mark_eV": -4.6}, "Sn 5s": {"electrons_per_atom": 1.4, "centre_eV": -7.66, "lower_mark_eV": -9.2, "upper_mark_eV": -3.7}, "Sn 5p": {"electrons_per_atom": 3.0, "centre_eV": -2.38, "lower_mark_eV": -5.7, "upper_mark_eV": -0.7}}, "states_at_the_fermi_level_per_eV_per_atom": 0.38, "mean_states_per_eV_per_atom_in_ranges_from_the_fermi_level": {"−1.5 to 0 eV": 0.59, "−0.3 to 0 eV": 0.35, "0 to 0.3 eV": 0.32, "0 to 1.5 eV": 0.72}, "shares_at_the_fermi_level_percent": {"La 5d": 65, "Sn 5p": 19, "La 4f": 5, "Sn 5s": 3, "Ag 4d": 2, "the rest": 6}, "states_at_the_fermi_level_per_eV_per_atom_of_its_element": {"La 5d": 0.75, "La 4f": 0.056, "Ag 4d": 0.039, "Sn 5s": 0.023, "Sn 5p": 0.16}}, "structure": {"cell": {"a": 11.904, "b": 4.793, "c": 9.201, "beta": 105.66}, "sites": [["La", "2a", 0, 0, 0], ["La", "4i", 0.339, 0, 0.33], ["Ag", "4i", 0.3837, 0, 0.7116], ["Sn", "4i", 0.0662, 0, 0.3913], ["Sn", "4i", 0.2946, 0, 0.9515]], "relaxed_in": "r²SCAN", "starting_structure": "a guess, made by putting other elements into a structure that a learned potential had relaxed, and scaling its cell"}, "ground_state": {"method": "r²SCAN", "program": "our DFT code", "energy_above_hull_meV_per_atom": 22, "magnetic_order": "none"}, "notes_on_the_results": {"notes": ["Within 1.5 eV of the Fermi level the density of states, per eV and atom and averaged over about 0.1 eV, is highest (2.19) at the upper end of that range. Within 1.5 eV of the Fermi level it is lowest (0.29) at +0.20 eV."]}, "run_times": {"this_property": ["Our DFT code, r²SCAN single point with density of states (9 atoms, 256 k-points, 1,800-point k-mesh for the density of states): 36 s on 16 vCPUs (AMD EPYC)."]}}